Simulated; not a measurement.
{"property": "how strain changes a point defect's energies", "host": "rock-salt MgO", "formula": "MgO", "defect": "N on a site of O paired with an interstitial H", "symbol": "N_O–H_i", "method": "Plane-wave PAW DFT, in a supercell of 160 sites with one k-point away from Γ, Gaussian smearing of 0.01 eV and no symmetry, at 0 K and without vibrations, dispersion or spin–orbit coupling. Each charge starts from its own lowest site, structure and spin, which a search of many sites, rebonded shapes and random moves had found in r²SCAN and HSE06, without strain and with an older build. HSE06 relaxed the atoms to 0.005 eV/Å without strain, and to 0.01 at each strain of the series. DD-r²SCAN and r²SCAN each moved the atoms again, without strain. Each method has its own lattice and elastic constants, and its cutoff's middle is 510 eV in HSE06, 570 eV in DD-r²SCAN and 570 eV in r²SCAN. DD-r²SCAN is a dielectric-dependent global hybrid on r²SCAN, whose 33.3% of exact exchange is the inverse of r²SCAN's optical permittivity. G₀W₀ gives only the slope of the host's gap, on r²SCAN's orbitals and lattice and among 6×6×6 k-points. Each relaxed cell was searched for lower electronic states, with an open shell's net spin held. A strained one starts from the unstrained structure and magnetic order, so another form may come lower under strain. Dipoles come from the stress less the perfect supercell's, averaged over the defect's own symmetry. Charged formation energies have Kumagai and Oba's correction, with r²SCAN's static permittivity and its slope in the strain. Their dipoles take the band edge's own slope, in place of the program's estimated offset.", "known_error": "Against measurements, and as a share of their mean size, HSE06 missed the volumes of 12 dopants in Si, Ge, GaAs and diamond by 20% on average, the pressure shifts of 16 levels in Si, Ge, GaAs and InP by 19%, and the traceless dipoles of 6 defects in Si and diamond by 26%, with every clear sign right. Most of those levels' shifts are largely the band's own. No other host was checked, and so no oxide or nitride.", "definitions": "Strain and stress are positive in tension. The conventional cell's a lies along x and its b in the plane of x and y, and tensors are listed as xx, yy, zz, yz, xz and xy. The elastic dipole is minus the formation energy's slope in the strain, with the atoms' chemical potentials fixed. The relaxation volume is that energy's slope in the pressure, where 1 Å³ is 6.24 meV/GPa. It's the crystal's change of volume at a fixed number of sites. An atom's listed neighbours are only its nearest, and may leave out bonds that are over about a tenth longer. A charged defect's values depend on where its electrons go, and have the Fermi level tied to the valence band's top unless they name the conduction band. Where a strain splits either edge, dipoles and slopes take its mean, while the series takes the highest valence state and the lowest conduction one. Under biaxial strain the crystal is a film on the named plane with a free face, and under uniaxial stress a bar along the named direction with free sides, both by linear elasticity. Slopes are for the printed orientation under each equivalent plane or direction. The series takes at each sign the one that lowers the energy most, as if the defect could turn. Each charge is oriented and turned by itself, so the difference of two charges' printed slopes needn't be a level's.", "notes": ["At the charge -2: In the search this pair lay above its separated parts at every Fermi level, so it isn't bound, and would last only while they can't move.", "By the search it can also take the charge +4, at which it wasn't strained.", "All the methods share a supercell and k-point that needn't have the host's symmetry. Where an unpaired electron has nearly equal orbitals to choose from, that can pick one or turn the dipole."], "host_crystal": {"space_group": "Fm-3m", "a_b_c_Å": {"HSE06": [4.202, 4.202, 4.202], "DD-r²SCAN": [4.166, 4.166, 4.166], "r²SCAN": [4.204, 4.204, 4.204]}, "volume_per_atom_Å3": {"HSE06": 9.27, "DD-r²SCAN": 9.04, "r²SCAN": 9.29}, "bulk_modulus_GPa": {"HSE06": 167, "DD-r²SCAN": 181, "r²SCAN": 167}, "elastic_constants_in_HSE06_GPa": {"C11": 306, "C12": 97, "C44": 155}, "band_gap_eV": {"HSE06": 6.55, "DD-r²SCAN": 8.94, "r²SCAN": 5.69}, "gap_under_pressure_meV_per_GPa": {"HSE06": 64.5, "DD-r²SCAN": 64.7, "r²SCAN": 61.2, "G₀W₀": 73.0}, "dipole_to_add_per_unit_charge_for_the_conduction_band_in_HSE06_eV": [10.8, 10.8, 10.8, 0.0, 0.0, 0.0]}, "states": [{"charge": 1, "net_spin_μB": 1, "structure_in_HSE06": {"point_group_within_0.04_Å": "m", "in_words": "One H lies between the sites, with 1 N at 1.02 Å. One N has 1 H at 1.02 Å and 6 Mg at 2.17 to 2.29 Å, and lies on a site of O, which in the perfect crystal has 6 neighbours at a mean 2.10 Å. The largest moments, in μB, are 0.64 on N.", "nearest_atoms_Å": ["H 0.30 -0.29 0.29", "N -0.30 0.29 -0.29", "Mg 1.95 0.36 -0.36", "Mg -0.38 0.30 2.00", "Mg -0.38 -2.00 -0.30", "Mg -2.48 0.28 -0.28", "Mg -0.30 0.32 -2.49", "Mg -0.30 2.49 -0.32"]}, "Bader_charges_and_volumes_in_HSE06": "H +0.28 e and 2.1 Å³; N -1.36 e and 13.7 Å³; the perfect host's Mg +1.74 e and 4.5 Å³; the perfect host's O -1.74 e and 14.1 Å³", "elastic_dipole_eV": {"HSE06": [6.2, 7.0, 7.0, -1.7, -2.1, 2.1], "DD-r²SCAN": [6.7, 7.6, 7.6, -1.7, -2.1, 2.1], "r²SCAN": [6.3, 6.9, 6.9, -1.7, -2.0, 2.0]}, "relaxation_volume_Å3": {"HSE06": 6.5, "DD-r²SCAN": 6.5, "r²SCAN": 6.4}, "relaxation_volume_with_the_Fermi_level_at_the_conduction_band_Å3": {"HSE06": 16.8, "DD-r²SCAN": 16.8, "r²SCAN": 16.2}, "slopes_of_the_formation_energy": {"meV_per_%_of_biaxial_strain": {"(0 0 1), (0 1 0)": {"HSE06": -88, "DD-r²SCAN": -97, "r²SCAN": -89}, "(1 0 0)": {"HSE06": -101, "DD-r²SCAN": -111, "r²SCAN": -100}}, "meV_per_%_of_strain_under_uniaxial_stress": {"[1 1 0], [1 0 -1]": {"HSE06": -63, "DD-r²SCAN": -67, "r²SCAN": -64}, "[1 -1 0], [1 0 1]": {"HSE06": -20, "DD-r²SCAN": -24, "r²SCAN": -21}, "[0 1 1]": {"HSE06": -30, "DD-r²SCAN": -34, "r²SCAN": -30}, "[0 1 -1]": {"HSE06": -66, "DD-r²SCAN": -71, "r²SCAN": -65}}}}, {"charge": 0, "net_spin_μB": 0, "structure_in_HSE06": {"point_group_within_0.1_Å": "3m", "in_words": "One H lies between the sites, with 1 N at 1.01 Å. One N has 1 H at 1.01 Å and 6 Mg at 2.10 to 2.21 Å, and lies on a site of O, which in the perfect crystal has 6 neighbours at a mean 2.10 Å.", "nearest_atoms_Å": ["H 0.29 -0.29 0.29", "N -0.29 0.29 -0.29", "Mg -0.35 0.35 1.91", "Mg -0.35 -1.91 -0.35", "Mg 1.91 0.35 -0.35", "Mg -2.40 0.28 -0.28", "Mg -0.28 0.28 -2.40", "Mg -0.28 2.40 -0.28"]}, "Bader_charges_and_volumes_in_HSE06": "H +0.19 e and 2.2 Å³; N -1.90 e and 14.4 Å³", "elastic_dipole_eV": {"HSE06": [5.5, 5.5, 5.5, 1.8, -1.8, 1.8], "DD-r²SCAN": [5.9, 5.9, 5.9, 1.8, -1.8, 1.8], "r²SCAN": [5.5, 5.5, 5.5, 1.7, -1.7, 1.7]}, "relaxation_volume_Å3": {"HSE06": 5.3, "DD-r²SCAN": 5.2, "r²SCAN": 5.3}, "slopes_of_the_formation_energy": {"meV_per_%_of_biaxial_strain": {"(0 0 1), (0 1 0), (1 0 0)": {"HSE06": -75, "DD-r²SCAN": -82, "r²SCAN": -77}}, "meV_per_%_of_strain_under_uniaxial_stress": {"[1 1 0], [1 0 -1], [0 1 1]": {"HSE06": -54, "DD-r²SCAN": -57, "r²SCAN": -55}, "[1 -1 0], [1 0 1], [0 1 -1]": {"HSE06": -17, "DD-r²SCAN": -20, "r²SCAN": -18}}}}, {"charge": -2, "net_spin_μB": 0, "structure_in_HSE06": {"point_group_within_0.1_Å": "m", "in_words": "One N has 6 Mg at 2.05 to 2.07 Å, and lies on a site of O, which in the perfect crystal has 6 neighbours at a mean 2.10 Å. One H lies between the sites, with 4 Mg at 1.76 to 1.78 Å and 3 O at 2.08 to 2.09 Å.", "nearest_atoms_Å": ["N 0.51 0.51 -1.54", "H -0.51 -0.51 1.54", "Mg -1.55 -1.55 0.56", "Mg 0.51 0.50 0.51", "Mg 0.49 -1.55 2.58", "Mg -1.55 0.49 2.58", "Mg 0.51 0.51 -3.60", "Mg 2.56 0.51 -1.54", "Mg 0.50 2.56 -1.54", "Mg 0.53 -1.56 -1.55", "Mg -1.56 0.53 -1.55", "O 0.68 -1.80 0.43", "O -1.81 0.68 0.43", "O 0.67 0.67 2.81"]}, "Bader_charges_and_volumes_in_HSE06": "N -2.43 e and 16.5 Å³; H -0.81 e and 5.5 Å³", "elastic_dipole_eV": {"HSE06": [19.1, 19.1, 16.8, 0.5, 0.5, -0.7], "DD-r²SCAN": [20.2, 20.2, 17.7, 0.5, 0.5, -0.7], "r²SCAN": [18.8, 18.8, 16.5, 0.5, 0.5, -0.7]}, "relaxation_volume_Å3": {"HSE06": 17.6, "DD-r²SCAN": 17.2, "r²SCAN": 17.3}, "relaxation_volume_with_the_Fermi_level_at_the_conduction_band_Å3": {"HSE06": -3.0, "DD-r²SCAN": -3.6, "r²SCAN": -2.3}, "slopes_of_the_formation_energy": {"meV_per_%_of_biaxial_strain": {"(0 0 1)": {"HSE06": -275, "DD-r²SCAN": -298, "r²SCAN": -275}, "(0 1 0), (1 0 0)": {"HSE06": -238, "DD-r²SCAN": -258, "r²SCAN": -237}}, "meV_per_%_of_strain_under_uniaxial_stress": {"[1 1 0]": {"HSE06": -124, "DD-r²SCAN": -132, "r²SCAN": -123}, "[1 -1 0]": {"HSE06": -139, "DD-r²SCAN": -147, "r²SCAN": -138}, "[1 0 -1], [0 1 -1]": {"HSE06": -108, "DD-r²SCAN": -115, "r²SCAN": -108}, "[0 1 1], [1 0 1]": {"HSE06": -118, "DD-r²SCAN": -126, "r²SCAN": -118}}}}], "levels": [{"transition": "(+1/0)", "above_the_valence_band_eV": {"HSE06": 0.78, "DD-r²SCAN": 1.87, "r²SCAN": 0.18}, "growth_of_its_distance_from_the_valence_band_meV_per_GPa": {"HSE06": -8, "DD-r²SCAN": -8, "r²SCAN": -7}, "growth_of_its_distance_from_the_conduction_band_meV_per_GPa": {"HSE06": 72, "DD-r²SCAN": 72, "r²SCAN": 68}}, {"transition": "(0/-2)", "above_the_valence_band_eV": {"HSE06": 6.28, "DD-r²SCAN": 7.6, "r²SCAN": 5.5}, "growth_of_its_distance_from_the_valence_band_meV_per_GPa": {"HSE06": 39, "DD-r²SCAN": 37, "r²SCAN": 37}, "growth_of_its_distance_from_the_conduction_band_meV_per_GPa": {"HSE06": 26, "DD-r²SCAN": 27, "r²SCAN": 24}}], "agreement_of_the_methods": "Each of the defect's volumes and slopes has 3 methods. Of the 24 that aren't close to zero, they agree on every sign, and their range is a median 7% of the largest size. They agree on the order of the charges' volumes.", "series_in_HSE06": {"hydrostatic_pressure": {"volume_change_%": [-1.5, 0.0, 1.5], "pressure_GPa": [2.59, 0.0, -2.42], "band_gap_eV": [6.718, 6.554, 6.395], "charge_+1": {"change_in_formation_energy_meV": [102, 0, -100], "the_same_at_the_conduction_band_meV": [266, 0, -260], "mean_distance_from_H_to_its_1_nearest_N_Å": [1.021, 1.021, 1.022], "mean_distance_from_N_to_its_1_nearest_H_Å": [1.021, 1.021, 1.022]}, "charge_0": {"change_in_formation_energy_meV": [83, 0, -81], "mean_distance_from_H_to_its_1_nearest_N_Å": [1.007, 1.008, 1.009], "mean_distance_from_N_to_its_1_nearest_H_Å": [1.007, 1.008, 1.009]}, "charge_-2": {"change_in_formation_energy_meV": [276, 0, -272], "mean_distance_from_N_to_its_6_nearest_Mg_Å": [2.048, 2.057, 2.066], "mean_distance_from_H_to_its_4_nearest_Mg_Å": [1.76, 1.771, 1.783]}, "(+1/0)_above_the_valence_band_eV": [0.763, 0.782, 0.8], "(0/-2)_above_the_valence_band_eV": [6.375, 6.279, 6.183]}, "biaxial_strain_on_(0 0 1)_unless_another_is_named": {"strain_%": [-2.0, -1.0, 0.0, 1.0, 2.0], "stress_GPa": [-7.76, -3.63, 0.0, 3.2, 6.02], "volume_change_per_unit_strain": 1.36, "band_gap_eV": [6.792, 6.671, 6.554, 6.392, 6.232], "rise_of_the_valence_top_beyond_its_mean_slope_meV": [51, 29, 0, 15, 28], "charge_+1": {"plane": ["(0 0 1)", "(0 0 1)", null, "(1 0 0)", "(1 0 0)"], "change_in_formation_energy_meV": [217, 111, 0, -86, -174], "the_same_at_the_conduction_band_meV": [455, 228, 0, -248, -496], "mean_distance_from_H_to_its_1_nearest_N_Å": [1.02, 1.021, 1.021, 1.022, 1.023], "mean_distance_from_N_to_its_1_nearest_H_Å": [1.02, 1.021, 1.021, 1.022, 1.023]}, "charge_0": {"change_in_formation_energy_meV": [153, 76, 0, -74, -147], "mean_distance_from_H_to_its_1_nearest_N_Å": [1.006, 1.007, 1.008, 1.009, 1.01], "mean_distance_from_N_to_its_1_nearest_H_Å": [1.006, 1.007, 1.008, 1.009, 1.01]}, "charge_-2": {"plane": ["(0 1 0)", "(0 1 0)", null, "(0 0 1)", "(0 0 1)"], "change_in_formation_energy_meV": [296, 162, 0, -317, -659], "mean_distance_from_N_to_its_6_nearest_Mg_Å": [2.043, 2.05, 2.057, 2.068, 2.077], "mean_distance_from_H_to_its_4_nearest_Mg_Å": [1.761, 1.764, 1.771, 1.784, 1.8]}, "(+1/0)_above_the_valence_band_eV": [0.717, 0.746, 0.782, 0.793, 0.808], "(0/-2)_above_the_valence_band_eV": [6.35, 6.322, 6.279, 6.157, 6.023]}, "uniaxial_stress_along_[1 1 0]_unless_another_is_named": {"strain_%": [-1.0, 0.0, 1.0], "stress_GPa": [-3.36, 0.0, 3.15], "volume_change_per_unit_strain": 0.65, "band_gap_eV": [6.59, 6.554, 6.438], "rise_of_the_valence_top_beyond_its_mean_slope_meV": [33, 0, 45], "charge_+1": {"direction": ["[1 -1 0]", null, "[0 1 -1]"], "change_in_formation_energy_meV": [40, 0, -20], "the_same_at_the_conduction_band_meV": [76, 0, -137], "mean_distance_from_H_to_its_1_nearest_N_Å": [1.021, 1.021, 1.022], "mean_distance_from_N_to_its_1_nearest_H_Å": [1.021, 1.021, 1.022]}, "charge_0": {"direction": ["[1 -1 0]", null, "[1 1 0]"], "change_in_formation_energy_meV": [18, 0, -55], "mean_distance_from_H_to_its_1_nearest_N_Å": [1.008, 1.008, 1.009], "mean_distance_from_N_to_its_1_nearest_H_Å": [1.008, 1.008, 1.009]}, "charge_-2": {"direction": ["[1 0 -1]", null, "[1 -1 0]"], "change_in_formation_energy_meV": [39, 0, -233], "mean_distance_from_N_to_its_6_nearest_Mg_Å": [2.054, 2.057, 2.062], "mean_distance_from_H_to_its_4_nearest_Mg_Å": [1.767, 1.771, 1.777]}, "(+1/0)_above_the_valence_band_eV": [0.759, 0.782, 0.747], "(0/-2)_above_the_valence_band_eV": [6.289, 6.279, 6.189]}}, "run_times": ["HSE06 relaxation and search for lower states of the perfect supercell, in the DFT code (160 atoms): 27 s on one H100.", "HSE06 relaxation and search for lower states, in the DFT code, 3 runs (161 atoms): 24 to 41 s each on one H200.", "HSE06 relaxations and searches for lower states under strain of the perfect supercell, in the DFT code (160 atoms): 40 s on one H100.", "HSE06 relaxations and searches for lower states under strain of the perfect supercell, in the DFT code, 7 runs (160 atoms): 38 to 85 s each on one H200.", "HSE06 relaxations and searches for lower states under strain, in the DFT code, 3 runs (161 atoms): 139 to 250 s each on one H200.", "DD-r²SCAN relaxation and search for lower states of the perfect supercell, in the DFT code (160 atoms): 33 s on one H200.", "DD-r²SCAN relaxation and search for lower states, in the DFT code, 3 runs (161 atoms): 33 to 47 s each on one H200.", "r²SCAN relaxation and search for lower states of the perfect supercell, in the DFT code (160 atoms): 104 s on 8 vCPUs (AMD EPYC).", "r²SCAN relaxation and search for lower states, in the DFT code, 3 runs (161 atoms): 95 to 305 s each on 8 vCPUs (AMD EPYC, Intel Xeon)."]}